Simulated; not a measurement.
{"material": "Im-3m W(110) on F-43m GaP(110)", "family": "metals on semiconductors and insulators", "design": {"substrate": "GaP", "film": "W", "fit": 1}, "method": "One abrupt interface between two stoichiometric slabs in vacuum, at 0 K, with the film strained to the substrate. Indices are on the axes of each space group's standard setting. Each crystal was relaxed beforehand in r²SCAN+rVV10 in VASP. The learned potential PET-MAD ranked its faces and endings, and with D3 chose the arrangement, and but for magnetic metals and some other magnets set the film's thinning and inner displacements and each slab's far face, which DFT holds as they are. r²SCAN+rVV10 in our DFT code (PAW, 480 eV, dipole correction) relaxed up to 6 Å on each side of the interface, and the same atoms of each slab alone, for up to three pairs of endings. The values are those of the pair with the highest work of separation less the cost of its two cuts, which is the potential's less what the bare slabs gain in DFT. Band edges are those of the unstrained bulk crystals in HSE06, plus any spin–orbit shift from r²SCAN in VASP, lined up by the atoms' potentials in each slab's middle, and followed to the interface along any field there.", "check_against_measurements": {"summary": "The barriers were compared with published measurements on 249 pairs, whatever face was measured and with a pair's two barriers related by its measured gap, and were 0.45 eV off for electrons and 0.53 for holes (root mean square), with the largest misses on wide gaps. Their differences between two substrates under one metal beat predicting none, though for electrons only narrowly without the gaps of over 5 eV, but those between two metals on one substrate didn't: they were 0.44 eV off against 0.38, though 70% of those measured at 0.2 eV or more had the right sign. The works were compared with those of 62 pairs, mostly from liquid drops on ceramics or glass and then raised by 28% (the median by which the solid metals' calculated surface energies exceed their liquids' measured surface tensions), and were 0.76 J/m² too high on average, most of all on nitrides, SiC and diamond, and their differences were worse than predicting none (1.04 against 0.54 J/m²). The dipole is unchecked. Where two metals' barriers were calculated to differ by 0.65 eV or more, the measured difference was typically a third of that, so a ranking of metals is the calculation's, and may not hold in real contacts. The 25 electron barriers that were calculated at 0.6 eV or less, with 1.5 eV or more for holes, were 0.5 eV too low on average. About a fifth of the library was added after this comparison: most of its magnets, ordered alloys and semimetals, every crystal of over 24 atoms, and those with Pr, Nd or a noble gas. Eleven electron barriers with those metals, seven of them Cr's, were then 0.77 eV off, or 0.43 without Cr on BN, which was 2.2 eV too low. Three more were stopped unfinished.", "properties": {"electron barrier": {"bar": "missed, with an error in a change of substrate of 0.63 eV, against a bar of 0.40 and 1.31 for predicting no change", "least_change_taken_as_resolved": "0.65 eV"}, "hole barrier": {"bar": "missed, with an error in a change of substrate of 0.80 eV, against a bar of 0.40 and 1.71 for predicting no change", "least_change_taken_as_resolved": "0.8 eV"}}, "failed": {"a barrier's change between two metals on one substrate": "an error of 0.44 eV, against a bar of 0.40 and 0.38 for predicting no change", "work of separation": "an error in a change of 1.04 J/m², against a bar of 0.45 and 0.54 for predicting no change"}}, "warnings": ["Nothing tests how far the two crystals would react in time, or whether this interface could be grown. Other faces, endings or oxygen contents can give very different values."], "caution": "Some of these results are doubtful; see the notes after them.", "substrate": {"formula": "GaP", "space_group": "F-43m", "lattice_lengths_A": [5.434, 5.434, 5.434], "face": "(110)", "cells_in_the_ending": 1, "outer_planes_before_relaxing": "GaP, GaP at 1.9 Å", "on_the_relaxed_bare_face": "each element's outermost atom lies at a depth of 0.0 Å for P and 0.6 Å for Ga", "hse06_gap_eV": 2.21, "r2scan_rvv10_gap_without_spin_orbit_coupling_eV": 1.79, "spin_orbit_coupling_included": true, "bare_ionisation_energy_eV": 5.75, "bare_electron_affinity_eV": 3.53}, "film": {"formula": "W", "space_group": "Im-3m", "lattice_lengths_A": [3.159, 3.159, 3.159], "face": "(110)", "cells_in_the_ending": 1, "outer_planes_before_relaxing": "W, W at 2.2 Å", "note": "The lattice lengths are the unstrained crystal's, and the bare levels the strained film's.", "bare_work_function_eV": 5.01}, "fit": "6 cells of W(110) on 2 of GaP(110), with [1-1-1] along [001], in 41.8 Å² and 76 atoms; the film is strained by −0.7% and −0.7% in the plane and +0.6% along its normal", "values": {"electron_barrier_eV": 0.86, "hole_barrier_eV": 1.35, "work_of_separation_J_per_m2": 3.08, "shortest_distance_across_A": 2.38, "interface_dipole_eV": 0.62}, "standard_errors": {}, "definitions": {"electron_barrier_eV": "The substrate's conduction edge less the Fermi level.", "hole_barrier_eV": "The Fermi level less the substrate's valence edge.", "work_of_separation_J_per_m2": "The energy to part the interface into two relaxed slabs, with the film still strained.", "shortest_distance_across_A": "The shortest distance between an atom of the substrate and one of the film.", "interface_dipole_eV": "How far joining raises the film's levels against the substrate's, from where a common vacuum level puts them."}, "search": ["the learned potential PET-MAD, with D3's dispersion, relaxed 32 placings, and has a work of separation of 3.01 J/m² for this one", "GaP ends, before relaxing and in one cell of its face, in GaP, GaP at 1.9 Å"], "other_endings": [], "bonding": "shortest distance across 2.38 Å (W–P, the film's atom first); contacts within 1.17 times their covalent radii and 0.7 Å of both atoms' shortest: W–P 14.4 per nm² at 2.38–2.73 Å, W–Ga 14.4 per nm² at 2.49–2.90 Å", "structure": {"cell_A": [[0.0, 5.434, 0.0], [-7.685, 0.0, 0.0], [0.0, 0.0, 44.8]], "symbols": "Ga P Ga P Ga P Ga P Ga P Ga P Ga P Ga P Ga P Ga P Ga P Ga P Ga P Ga P Ga P Ga P Ga P Ga P Ga P Ga P W W W W W W W W W W W W W W W W W W W W W W W W W W W W W W W W W W W W", "substrate_atoms": 40, "positions_from_the_learned_potential_A": [[-1.93, 2.34, 7.61], [-3.85, 1.2, 7.01], [-3.84, 0.0, 9.06], [-1.92, 4.08, 9.14], [-1.92, 2.7, 11.07], [-3.84, 1.34, 11.03], [-3.84, 0.0, 12.97], [-1.92, 4.08, 12.97], [-1.92, 2.72, 14.89], [-3.84, 1.36, 14.89], [-3.84, 0.0, 16.81], [-1.92, 4.08, 16.81], [-1.92, 2.72, 18.73], [-3.84, 1.36, 18.73], [-3.84, 5.41, 20.62], [-1.91, 4.07, 20.7], [-1.92, 2.69, 22.59], [-3.87, 1.4, 22.48], [-3.88, 0.7, 24.64], [-1.98, 3.26, 24.87], [-5.77, 2.34, 7.61], [-0.01, 1.2, 7.01], [-0.0, 0.0, 9.06], [-5.77, 4.08, 9.14], [-5.76, 2.7, 11.07], [-0.0, 1.34, 11.03], [0.0, 0.0, 12.97], [-5.76, 4.08, 12.97], [-5.76, 2.72, 14.89], [0.0, 1.36, 14.89], [0.0, 0.0, 16.81], [-5.76, 4.08, 16.81], [-5.76, 2.72, 18.73], [0.0, 1.36, 18.73], [-7.68, 5.42, 20.6], [-5.77, 4.09, 20.64], [-5.77, 2.76, 22.53], [-7.67, 1.35, 22.5], [-7.3, 0.33, 24.5], [-6.1, 3.81, 24.65], [-1.61, 0.15, 37.79], [-0.33, 1.05, 35.63], [-1.62, 0.15, 33.39], [-0.34, 1.05, 31.15], [-1.61, 0.14, 28.9], [-0.37, 1.11, 26.75], [-4.17, 1.05, 37.79], [-2.89, 1.96, 35.63], [-4.18, 1.05, 33.39], [-2.9, 1.96, 31.14], [-4.18, 1.03, 28.92], [-2.89, 1.97, 26.72], [-6.73, 1.96, 37.79], [-5.46, 2.86, 35.63], [-6.74, 1.96, 33.39], [-5.46, 2.86, 31.15], [-6.74, 1.96, 28.9], [-5.43, 2.79, 26.69], [-1.61, 2.86, 37.79], [-0.33, 3.77, 35.63], [-1.62, 2.86, 33.39], [-0.33, 3.77, 31.14], [-1.61, 2.89, 28.92], [-0.29, 3.81, 26.53], [-4.17, 3.77, 37.79], [-2.89, 4.68, 35.63], [-4.18, 3.77, 33.39], [-2.9, 4.67, 31.15], [-4.18, 3.77, 28.9], [-2.89, 4.7, 26.65], [-6.73, 4.68, 37.79], [-5.46, 0.15, 35.63], [-6.74, 4.67, 33.39], [-5.46, 0.14, 31.14], [-6.73, 4.67, 28.9], [-5.47, 0.11, 26.6]], "relaxed_positions_A": [[-1.93, 2.34, 7.61], [-3.85, 1.2, 7.01], [-3.84, 0.0, 9.06], [-1.92, 4.08, 9.14], [-1.92, 2.7, 11.07], [-3.84, 1.34, 11.03], [-3.84, 0.0, 12.97], [-1.92, 4.08, 12.97], [-1.92, 2.72, 14.89], [-3.84, 1.36, 14.89], [-3.84, 0.0, 16.81], [-1.92, 4.08, 16.81], [-1.92, 2.72, 18.73], [-3.84, 1.36, 18.73], [-3.84, 5.42, 20.64], [-1.91, 4.07, 20.69], [-1.92, 2.69, 22.61], [-3.87, 1.38, 22.52], [-3.83, 0.66, 24.69], [-2.0, 3.26, 24.9], [-5.77, 2.34, 7.61], [-0.01, 1.2, 7.01], [-0.0, 0.0, 9.06], [-5.77, 4.08, 9.14], [-5.76, 2.7, 11.07], [-0.0, 1.34, 11.03], [0.0, 0.0, 12.97], [-5.76, 4.08, 12.97], [-5.76, 2.72, 14.89], [0.0, 1.36, 14.89], [0.0, 0.0, 16.81], [-5.76, 4.08, 16.81], [-5.76, 2.72, 18.73], [0.0, 1.36, 18.73], [-7.68, 5.42, 20.62], [-5.77, 4.09, 20.63], [-5.77, 2.76, 22.55], [-7.67, 1.35, 22.51], [-7.31, 0.3, 24.53], [-6.05, 3.83, 24.67], [-1.61, 0.15, 37.83], [-0.33, 1.05, 35.66], [-1.61, 0.15, 33.42], [-0.34, 1.05, 31.18], [-1.61, 0.14, 28.93], [-0.38, 1.12, 26.76], [-4.17, 1.05, 37.83], [-2.89, 1.96, 35.66], [-4.18, 1.05, 33.42], [-2.9, 1.96, 31.18], [-4.19, 1.03, 28.95], [-2.89, 1.97, 26.74], [-6.73, 1.96, 37.83], [-5.45, 2.87, 35.66], [-6.74, 1.96, 33.42], [-5.46, 2.86, 31.17], [-6.74, 1.97, 28.92], [-5.43, 2.78, 26.71], [-1.61, 2.87, 37.83], [-0.33, 3.77, 35.66], [-1.61, 2.86, 33.42], [-0.33, 3.77, 31.18], [-1.62, 2.88, 28.95], [-0.3, 3.81, 26.59], [-4.17, 3.77, 37.83], [-2.89, 4.68, 35.66], [-4.18, 3.77, 33.42], [-2.9, 4.67, 31.18], [-4.18, 3.76, 28.94], [-2.89, 4.69, 26.7], [-6.73, 4.68, 37.83], [-5.45, 0.15, 35.66], [-6.74, 4.68, 33.42], [-5.46, 0.15, 31.17], [-6.73, 4.68, 28.92], [-5.48, 0.1, 26.67]], "largest_force_eV_per_A": 0.04}, "notes_on_the_results": {"known_limit": "Against measurements of liquid metals on crystals with a gap, this method's works of separation did worse than predicting no change. They are those of ideal, clean faces, and can be many times the measured ones, above all on diamond, SiC and nitrides. Our DFT code often warns that a k-mesh, which is shifted off Γ, lacks the crystal's symmetry. For 107 bulk crystals with that warning, the HSE06 gaps were within 0.1 eV of VASP's. Its effect on the slabs is untested. ", "warnings": ["The crystals have begun to react or mix, and the values include that. These atoms have lost at least half of their shortest bonds to their own crystal, and are bonded to the other: 1 Ga of GaP (from P to W) and 1 P of GaP (from Ga to W)."]}, "run_times": ["structure search with the learned potential PET-MAD and D3 (76 atoms): 139 s on 16 vCPUs (AMD EPYC).", "r²SCAN+rVV10 potentials and edges of a bulk crystal in our DFT code (2 atoms): 3 s on 16 vCPUs (AMD EPYC).", "HSE06 band edges of a bulk crystal in our DFT code (2 atoms): 8 s on 16 vCPUs (Intel Xeon).", "r²SCAN+rVV10 relaxation of a slab in our DFT code, 3 runs (36 to 76 atoms): 28 to 157 s each on 16 vCPUs (AMD EPYC, Intel Xeon).", "r²SCAN+rVV10 single point of a slab in our DFT code, 3 runs (36 to 76 atoms): 34 to 111 s each on 16 vCPUs (AMD EPYC, Intel Xeon)."]}